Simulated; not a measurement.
{"formula": "FrMnP", "space_group": "P4/nmm", "property": "orbital make-up of the electronic states", "method": {"name": "r²SCAN+rVV10, with Löwdin's projections of the states", "program": "our DFT code", "known_error": "In our tests on 61 crystals, our DFT code and VASP agreed within 0.05 eV on a centre and 1 point on a share nine times in ten, but another choice of orbitals often changes a share by 10 to 60% of itself, and typically moves a centre by 0.1 eV, or by 0.3 for an early metal's d and 0.7 for a metal's p."}, "notes": ["Our DFT code projects the states on free atoms' orbitals, made orthogonal by Löwdin's method, and our own script averages over energy, so counts and shares are approximate.", "A shell's centre is the mean energy of the middle 80% of its filled states, over all its element's atoms, and its marks are the means around their 10% and 90% points. Its count includes its share of the bonds, so a formally empty shell has one too.", "Energies are from the valence-band top, and states are counted down to −12 eV, or −17 for P 3p. A shell may have gaps between its marks, so its centre is a mean and needn't be a level. Weight in a distant band can pull a mark far out, and the centre too.", "The shares of the highest filled and the lowest empty state are means over any states that are degenerate with them. Those within 0.3 eV can differ, since a flatter band nearby can outweigh that state.", "The values leave out spin–orbit coupling.", "The remaining notes are on the crystal's structure and ground state.", "Nearly all the compounds of Fr from which the hull is built are copies of like elements' compounds, so a missing competing phase is likelier than usual.", "Without a U, the gap in r²SCAN+rVV10 of a compound with moments on an open d shell can be several times too narrow.", "r²SCAN+rVV10 can choose the wrong magnetic order, or give one to a crystal that really has none."], "caution": "Some of these results are doubtful; see the notes after them.", "values": {"filled_shells": {"Mn 3d": {"electrons_per_atom": 5.5, "centre_eV": -2.86, "lower_mark_eV": -4.1, "upper_mark_eV": -0.9}, "P 3p": {"electrons_per_atom": 4.5, "centre_eV": -2.48, "lower_mark_eV": -4.5, "upper_mark_eV": -0.6}}, "shares_within_0.3_eV_of_the_valence_band_top_percent": {"P 3p": 52, "Mn 3d": 37, "the rest": 11}, "shares_within_0.3_eV_of_the_conduction_band_bottom_percent": {"Mn 3d": 47, "P 3p": 2, "the rest": 51}, "shares_of_the_highest_filled_state_percent": {"P 3p": 51, "Mn 3d": 45, "the rest": 5}, "shares_of_the_lowest_empty_state_percent": {"Mn 3d": 5, "P 3p": 1, "the rest": 94}}, "structure": {"origin_choice": 2, "cell": {"a": 4.217, "c": 9.441}, "sites": [["Fr", "2c", 0.25, 0.25, 0.3386], ["Mn", "2a", 0.75, 0.25, 0], ["P", "2c", 0.25, 0.25, 0.8616]], "relaxed_in": "r²SCAN+rVV10", "starting_structure": "a guess, made by putting other elements into another crystal's structure, with its cell estimated from like compounds, by learned potentials and a fit to DFT's volumes"}, "ground_state": {"method": "r²SCAN+rVV10", "program": "our DFT code", "energy_above_hull_meV_per_atom": 0, "magnetic_order": "antiferromagnetic"}, "notes_on_the_results": {"notes": ["The rest of the states lies in shells that aren't named, such as most elements' outer s, or in no orbital, as between the atoms. At the conduction-band bottom it is so large that the named shells are a poor description. Most metals' empty p shells aren't projected on, so their neighbours' counts and shares take in part of that weight.", "The remaining notes are on the crystal's structure and ground state.", "The crystal's relaxation moved far from the starting structure."]}, "run_times": {"this_property": ["Our DFT code, r²SCAN+rVV10 single point with density of states (12 atoms, 147 k-points, 507-point k-mesh for the density of states, spin-polarised): 34 s on 16 vCPUs (Intel Xeon)."]}}